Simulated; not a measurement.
{"series": "The cleavage of tetragonal HfO2", "what_changes": "the plane", "about": "These values are gathered from the members' own records, and the series may have further members that aren't given here. A pair of members is compared in the methods that have both. The methods disagree on it if two put it in opposite orders, each by more than any stated margin, and it's otherwise too close to tell if one is within that margin. Signs are counted likewise. A percentage is null where the mean size is within the margin. Agreement between methods doesn't show that they're right.", "quantities": [{"quantity": "the lowest relaxed work of separation, in J/m²", "methods_and_checks": ["The work of separation is the energy to part the crystal at a cut, per unit area, and so is the sum of the two new faces' energies. The rigid one moves the two sides apart with no atom relaxed, and the traction is its slope with the opening. r²SCAN relaxed a member in VASP 6.6.1 (a patched build), and any other functional is a single point on its structures, strained to its own lattice but for HSE06 and r²SCAN+rVV10. On the cases calculated so far, the main method missed its check against published measurements, most of them taken from abstracts or at second hand: Griffith's toughness was off by 31% (0.18 MPa√m) at the median of 37 measured planes of brittle crystals, and too low in 25, and the order was right in 92% of the pairs whose measurements differ by over 30%. The plane of lowest toughness was one that is seen to cleave most readily in 36 of 47 crystals."], "members": [{"member": "(0 0 1)", "r2SCAN": 2.87, "PBEsol": 2.77, "r2SCAN+rVV10": 3.43, "HSE06": 2.54}, {"member": "(1 0 0)", "note": "The clean slab's relaxation reaches its held middle, whose bonds changed by up to 5.4% and whose forces reach 1.3 eV/Å. So a thicker slab may give a lower work. ", "r2SCAN": 2.99, "PBEsol": 2.78, "r2SCAN+rVV10": 3.55, "HSE06": 2.69}, {"member": "(1 0 1)", "r2SCAN": 2.66, "PBEsol": 2.47, "r2SCAN+rVV10": 3.15, "HSE06": 2.42}], "agreement": {"margin": 0.03, "all methods": {"on_each_member's_sign": {"agree": 3, "disagree": 0}, "on_each_pair's_order": {"agree": 2, "disagree": 0, "too_close_to_tell": 1}}, "PBEsol against r2SCAN": {"on_each_member's_sign": {"agree": 3, "disagree": 0}, "on_each_pair's_order": {"agree": 2, "disagree": 0, "too_close_to_tell": 1}, "mean_difference": -0.167, "mean_absolute_difference_as_percent_of_the_mean_size": 5.9, "mean_absolute_difference_in_changes_between_members_as_percent_of_their_mean_size": 33.3}, "r2SCAN+rVV10 against r2SCAN": {"on_each_member's_sign": {"agree": 3, "disagree": 0}, "on_each_pair's_order": {"agree": 3, "disagree": 0}, "mean_difference": 0.537, "mean_absolute_difference_as_percent_of_the_mean_size": 18.9, "mean_absolute_difference_in_changes_between_members_as_percent_of_their_mean_size": 21.2}, "HSE06 against r2SCAN": {"on_each_member's_sign": {"agree": 3, "disagree": 0}, "on_each_pair's_order": {"agree": 3, "disagree": 0}, "mean_difference": -0.29, "mean_absolute_difference_as_percent_of_the_mean_size": 10.2, "mean_absolute_difference_in_changes_between_members_as_percent_of_their_mean_size": 27.3}}}, {"quantity": "the rigid work of separation, in J/m²", "methods_and_checks": ["The work of separation is the energy to part the crystal at a cut, per unit area, and so is the sum of the two new faces' energies. The rigid one moves the two sides apart with no atom relaxed, and the traction is its slope with the opening. r²SCAN relaxed a member in VASP 6.6.1 (a patched build), and any other functional is a single point on its structures, strained to its own lattice but for HSE06 and r²SCAN+rVV10. On the cases calculated so far, the main method missed its check against published measurements, most of them taken from abstracts or at second hand: Griffith's toughness was off by 31% (0.18 MPa√m) at the median of 37 measured planes of brittle crystals, and too low in 25, and the order was right in 92% of the pairs whose measurements differ by over 30%. The plane of lowest toughness was one that is seen to cleave most readily in 36 of 47 crystals."], "members": [{"member": "(0 0 1)", "r2SCAN": 3.36, "PBEsol": 3.15, "r2SCAN+rVV10": 3.89}, {"member": "(1 0 0)", "note": "The clean slab's relaxation reaches its held middle, whose bonds changed by up to 5.4% and whose forces reach 1.3 eV/Å. So a thicker slab may give a lower work. ", "r2SCAN": 5.0, "PBEsol": 4.71, "r2SCAN+rVV10": 5.49}, {"member": "(1 0 1)", "r2SCAN": 2.94, "PBEsol": 2.75, "r2SCAN+rVV10": 3.44}], "agreement": {"margin": 0.03, "all methods": {"on_each_member's_sign": {"agree": 3, "disagree": 0}, "on_each_pair's_order": {"agree": 3, "disagree": 0}}, "PBEsol against r2SCAN": {"on_each_member's_sign": {"agree": 3, "disagree": 0}, "on_each_pair's_order": {"agree": 3, "disagree": 0}, "mean_difference": -0.23, "mean_absolute_difference_as_percent_of_the_mean_size": 6.1, "mean_absolute_difference_in_changes_between_members_as_percent_of_their_mean_size": 4.9}, "r2SCAN+rVV10 against r2SCAN": {"on_each_member's_sign": {"agree": 3, "disagree": 0}, "on_each_pair's_order": {"agree": 3, "disagree": 0}, "mean_difference": 0.507, "mean_absolute_difference_as_percent_of_the_mean_size": 13.5, "mean_absolute_difference_in_changes_between_members_as_percent_of_their_mean_size": 1.9}}}, {"quantity": "the peak of the rigid traction, in GPa", "methods_and_checks": ["The work of separation is the energy to part the crystal at a cut, per unit area, and so is the sum of the two new faces' energies. The rigid one moves the two sides apart with no atom relaxed, and the traction is its slope with the opening. r²SCAN relaxed a member in VASP 6.6.1 (a patched build), and any other functional is a single point on its structures, strained to its own lattice but for HSE06 and r²SCAN+rVV10. On the cases calculated so far, the main method missed its check against published measurements, most of them taken from abstracts or at second hand: Griffith's toughness was off by 31% (0.18 MPa√m) at the median of 37 measured planes of brittle crystals, and too low in 25, and the order was right in 92% of the pairs whose measurements differ by over 30%. The plane of lowest toughness was one that is seen to cleave most readily in 36 of 47 crystals."], "members": [{"member": "(0 0 1)", "r2SCAN": 27.0, "PBEsol": 26.2, "r2SCAN+rVV10": 28.8}, {"member": "(1 0 0)", "note": "The clean slab's relaxation reaches its held middle, whose bonds changed by up to 5.4% and whose forces reach 1.3 eV/Å. So a thicker slab may give a lower work. ", "r2SCAN": 36.4, "PBEsol": 35.2, "r2SCAN+rVV10": 38.1}, {"member": "(1 0 1)", "r2SCAN": 26.9, "PBEsol": 26.0, "r2SCAN+rVV10": 28.7}], "agreement": {"margin": 0.3, "all methods": {"on_each_member's_sign": {"agree": 3, "disagree": 0}, "on_each_pair's_order": {"agree": 2, "disagree": 0, "too_close_to_tell": 1}}, "PBEsol against r2SCAN": {"on_each_member's_sign": {"agree": 3, "disagree": 0}, "on_each_pair's_order": {"agree": 2, "disagree": 0, "too_close_to_tell": 1}, "mean_difference": -0.967, "mean_absolute_difference_as_percent_of_the_mean_size": 3.2, "mean_absolute_difference_in_changes_between_members_as_percent_of_their_mean_size": 4.2}, "r2SCAN+rVV10 against r2SCAN": {"on_each_member's_sign": {"agree": 3, "disagree": 0}, "on_each_pair's_order": {"agree": 2, "disagree": 0, "too_close_to_tell": 1}, "mean_difference": 1.77, "mean_absolute_difference_as_percent_of_the_mean_size": 5.9, "mean_absolute_difference_in_changes_between_members_as_percent_of_their_mean_size": 1.1}}}, {"quantity": "Griffith's toughness at its least, in MPa√m", "methods_and_checks": ["The work of separation is the energy to part the crystal at a cut, per unit area, and so is the sum of the two new faces' energies. The rigid one moves the two sides apart with no atom relaxed, and the traction is its slope with the opening. r²SCAN relaxed a member in VASP 6.6.1 (a patched build), and any other functional is a single point on its structures, strained to its own lattice but for HSE06 and r²SCAN+rVV10. On the cases calculated so far, the main method missed its check against published measurements, most of them taken from abstracts or at second hand: Griffith's toughness was off by 31% (0.18 MPa√m) at the median of 37 measured planes of brittle crystals, and too low in 25, and the order was right in 92% of the pairs whose measurements differ by over 30%. The plane of lowest toughness was one that is seen to cleave most readily in 36 of 47 crystals."], "members": [{"member": "(0 0 1)", "r2SCAN": 0.68}, {"member": "(1 0 0)", "note": "The clean slab's relaxation reaches its held middle, whose bonds changed by up to 5.4% and whose forces reach 1.3 eV/Å. So a thicker slab may give a lower work. ", "r2SCAN": 0.74}, {"member": "(1 0 1)", "r2SCAN": 0.68}]}]}